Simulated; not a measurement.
{"material": "Fm-3m GeTe(110) on Fd-3m Lu₂Ti₂O₇(110)", "family": "junctions of semiconductors and insulators", "design": {"substrate": "Lu2Ti2O7", "film": "GeTe Fm-3m", "fit": 1}, "method": "One abrupt interface between two stoichiometric slabs in vacuum, at 0 K, with the film strained to the substrate. Indices are on the axes of each space group's standard setting. Each crystal was relaxed beforehand in r²SCAN+rVV10 in VASP. The learned potential PET-MAD ranked its faces and endings, and with D3 chose the arrangement, and but for magnetic metals and some other magnets set the film's thinning and inner displacements and each slab's far face, which DFT holds as they are. r²SCAN+rVV10 in our DFT code (PAW, 480 eV, dipole correction) relaxed up to 6 Å on each side of the interface, and the same atoms of each slab alone, for up to three pairs of endings. The values are those of the pair with the highest work of separation less the cost of its two cuts, which is the potential's less what the bare slabs gain in DFT. Band edges are those of the unstrained bulk crystals in HSE06, plus any spin–orbit shift from r²SCAN in VASP, lined up by the atoms' potentials in each slab's middle, and followed to the interface along any field there.", "check_against_measurements": {"summary": "The valence offsets were compared with published measurements on 103 pairs, whatever face was measured, and the conduction offsets on 40, many of them derived from measured gaps. They were 0.91 and 0.93 eV off (root mean square). Half of the valence offsets were within 0.38 eV, but 19 missed by over 1 eV, and the worst by 3.9 eV. Sorted afterwards, those with a face that is said to be made neutral by a partly filled plane, or with a warning of a field, did no better than predicting no change, and those with a gap of over 6 eV were about 1.2 eV off. The work and the dipole are unchecked. About a fifth of the library was added after this comparison: most of its magnets, ordered alloys and semimetals, every crystal of over 24 atoms, and those with Pr, Nd or a noble gas.", "properties": {"valence offset": {"bar": "missed, with a mean error in a change of 0.92 eV, against a bar of 0.35 and 1.76 for predicting no change", "least_change_taken_as_resolved": "0.95 eV"}, "conduction offset": {"bar": "missed, with a mean error in a change of 0.70 eV, against a bar of 0.35 and 1.42 for predicting no change", "least_change_taken_as_resolved": "0.95 eV"}}}, "known_limit": "Where our DFT code holds a lanthanide's 4f shell in the core, it uses pslibrary's PAW files with an added f projector. That projector was set by agreement with VASP, so a repeat in VASP isn't wholly independent. Our DFT code often warns that a k-mesh, which is shifted off Γ, lacks the crystal's symmetry. For 107 bulk crystals with that warning, the HSE06 gaps were within 0.1 eV of VASP's. Its effect on the slabs is untested.", "warnings": ["Spin–orbit coupling may close or invert GeTe's gap, which these edges don't allow for, so they may be out by a few tenths of an eV.", "The 4f electrons of Lu are held in the core, as for a trivalent atom, by pslibrary's PAW files with an added f projector that was set by agreement with VASP.", "Nothing tests how far the two crystals would react in time, or whether this interface could be grown. Other faces, endings or oxygen contents can give very different values."], "caution": "Some of these results are doubtful; see the notes after them.", "substrate": {"formula": "Lu2Ti2O7", "space_group": "Fd-3m", "lattice_lengths_A": [9.937, 9.937, 9.937], "face": "(110)", "cells_in_the_ending": 1, "outer_planes_before_relaxing": "LuTiO₂, O₂ at 0.6 Å, Lu₂Ti₂O₆ at 2.0 Å (the cut goes through a plane of Lu₂Ti₂O₄, and leaves it partly filled, with LuTiO₂)", "on_the_relaxed_bare_face": "each element's outermost atom lies at a depth of 0.0 Å for O, 0.3 Å for Ti and 0.3 Å for Lu", "hse06_gap_eV": 4.27, "r2scan_rvv10_gap_without_spin_orbit_coupling_eV": 3.05, "spin_orbit_coupling_included": true, "bare_ionisation_energy_eV": 7.09, "bare_electron_affinity_eV": 2.82}, "film": {"formula": "GeTe", "space_group": "Fm-3m", "lattice_lengths_A": [5.945, 5.945, 5.945], "face": "(110)", "cells_in_the_ending": 1, "outer_planes_before_relaxing": "GeTe, GeTe at 2.1 Å", "on_the_relaxed_bare_face": "each element's outermost atom lies at a depth of 0.0 Å for Te and 0.4 Å for Ge", "note": "The lattice lengths are the unstrained crystal's, and the bare levels the strained film's.", "hse06_gap_eV": 0.28, "r2scan_rvv10_gap_without_spin_orbit_coupling_eV": 0.12, "spin_orbit_coupling_included": true, "bare_ionisation_energy_eV": 4.44, "bare_electron_affinity_eV": 4.16}, "fit": "3 cells of GeTe(110) on 1 of Lu₂Ti₂O₇(110), with [1-1-2] along [1-10], in 69.8 Å² and 198 atoms; the film is strained by −3.5% and −3.5% in the plane and +2.2% along its normal", "values": {"valence_offset_eV": 3.72, "conduction_offset_eV": -0.27, "work_of_separation_J_per_m2": 0.53, "shortest_distance_across_A": 1.83, "interface_dipole_eV": 1.07, "alignment": "straddling (type I), with the lower conduction edge in GeTe and the higher valence edge in GeTe"}, "standard_errors": {"valence_offset_eV": 0.2, "conduction_offset_eV": 0.2, "interface_dipole_eV": 0.2}, "definitions": {"valence_offset_eV": "The film's valence edge less the substrate's.", "conduction_offset_eV": "The film's conduction edge less the substrate's.", "work_of_separation_J_per_m2": "The energy to part the interface into two relaxed slabs, with the film still strained.", "shortest_distance_across_A": "The shortest distance between an atom of the substrate and one of the film.", "interface_dipole_eV": "How far joining raises the film's levels against the substrate's, from where a common vacuum level puts them.", "standard_errors": "Rough allowances for tied endings, a field in a slab, charge in r²SCAN's bands or a semimetal's gap on the k-mesh. They aren't statistical, and leave out the method's own error."}, "search": ["the learned potential PET-MAD, with D3's dispersion, relaxed 32 placings, and has a work of separation of 0.63 J/m² for this one", "Lu₂Ti₂O₇ ends, before relaxing and in one cell of its face, in LuTiO₂, O₂ at 0.6 Å, Lu₂Ti₂O₆ at 2.0 Å (the cut goes through a plane of Lu₂Ti₂O₄, and leaves it partly filled, with LuTiO₂)", "GeTe ends, before relaxing and in one cell of its face, in GeTe, GeTe at 2.1 Å"], "other_endings": [], "bonding": "shortest distance across 1.83 Å (Ge–O, the film's atom first); contacts within 1.17 times their covalent radii and 0.7 Å of both atoms' shortest: Ge–O 1.4 per nm² at 1.83 Å, Te–Ti 1.4 per nm² at 2.82 Å, Ge–Lu 1.4 per nm² at 3.24 Å", "structure": {"cell_A": [[7.027, 0.0, 0.0], [0.0, 9.937, 0.0], [0.0, 0.0, 60.48]], "symbols": "O O Lu Ti O O Lu Lu Ti Ti O O O O O O O O O O Lu Lu Ti Ti O O O O Lu Lu Ti Ti O O O O O O O O O O Lu Lu Ti Ti O O O O Lu Lu Ti Ti O O O O O O O O O O Lu Lu Ti Ti O O O O Lu Lu Ti Ti O O O O O O O O O O Lu Lu Ti Ti O O O O Lu Lu Ti Ti O O O O O O O O O O Lu Lu Ti Ti O O O O Lu Lu Ti Ti O O O O O O O O Lu Ti O O Ge Te Ge Te Ge Te Ge Te Ge Te Ge Te Ge Te Ge Te Ge Te Ge Te Ge Te Ge Te Ge Te Ge Te Ge Te Ge Te Ge Te Ge Te Ge Te Ge Te Ge Te Ge Te Ge Te Ge Te Ge Te Ge Te Ge Te Ge Te Ge Te Ge Te Ge Te Ge Te Ge Te", "substrate_atoms": 132, "positions_from_the_learned_potential_A": [[1.92, 7.41, 7.54], [5.1, 7.41, 7.53], [7.02, 8.84, 7.87], [3.51, 8.39, 7.83], [4.9, 9.9, 8.01], [2.13, 9.89, 8.01], [5.26, 6.29, 9.51], [1.76, 6.29, 9.51], [5.19, 1.1, 9.45], [1.84, 1.09, 9.45], [7.02, 7.7, 9.57], [3.51, 5.11, 9.47], [3.51, 1.99, 9.34], [0.0, 0.98, 8.97], [3.51, 7.9, 9.55], [7.02, 4.83, 9.35], [5.1, 9.93, 10.9], [5.56, 2.56, 10.78], [1.47, 2.56, 10.78], [1.92, 9.93, 10.9], [3.51, 3.63, 10.94], [0.0, 8.56, 11.48], [3.51, 8.68, 11.38], [7.03, 3.84, 10.91], [2.08, 7.5, 11.61], [1.42, 5.02, 11.54], [5.6, 5.02, 11.54], [4.95, 7.5, 11.62], [1.7, 1.4, 12.98], [5.33, 1.4, 12.98], [1.77, 6.14, 13.03], [5.27, 6.14, 13.03], [3.51, 2.57, 12.93], [7.02, 0.06, 13.05], [0.0, 7.04, 13.05], [3.51, 5.46, 13.06], [7.03, 2.93, 12.97], [3.51, 9.61, 12.97], [1.47, 4.97, 14.48], [2.05, 7.45, 14.48], [4.98, 7.45, 14.48], [5.56, 4.97, 14.48], [0.0, 8.69, 14.77], [3.51, 3.73, 14.77], [0.0, 3.73, 14.77], [3.51, 8.69, 14.77], [5.56, 2.48, 15.06], [4.98, 0.0, 15.06], [2.05, 0.0, 15.06], [1.47, 2.48, 15.06], [5.27, 6.21, 16.53], [1.76, 6.21, 16.53], [5.27, 1.24, 16.53], [1.76, 1.24, 16.53], [0.0, 7.45, 16.53], [3.51, 4.97, 16.53], [3.51, 2.08, 16.53], [0.0, 0.41, 16.53], [3.51, 7.86, 16.53], [0.0, 4.56, 16.53], [4.98, 0.0, 18.0], [5.56, 2.48, 18.0], [1.47, 2.48, 18.0], [2.05, 0.0, 18.0], [3.51, 3.73, 18.29], [0.0, 8.69, 18.29], [3.51, 8.69, 18.29], [0.0, 3.73, 18.29], [2.05, 7.45, 18.58], [1.47, 4.97, 18.58], [5.56, 4.97, 18.58], [4.98, 7.45, 18.58], [1.76, 1.24, 20.04], [5.27, 1.24, 20.04], [1.76, 6.21, 20.04], [5.27, 6.21, 20.04], [3.51, 2.48, 20.04], [0.0, 0.0, 20.04], [0.0, 7.04, 20.04], [3.51, 5.38, 20.04], [0.0, 2.89, 20.04], [3.51, 9.53, 20.04], [1.47, 4.97, 21.51], [2.05, 7.45, 21.51], [4.98, 7.45, 21.51], [5.56, 4.97, 21.51], [0.0, 8.69, 21.8], [3.51, 3.73, 21.8], [0.0, 3.73, 21.8], [3.51, 8.69, 21.8], [5.56, 2.48, 22.09], [4.98, 0.0, 22.09], [2.05, 0.0, 22.09], [1.47, 2.48, 22.09], [5.25, 6.3, 23.47], [1.83, 6.38, 23.59], [5.27, 1.18, 23.53], [1.73, 1.19, 23.5], [7.02, 7.53, 23.65], [3.51, 5.03, 23.51], [3.51, 2.08, 23.54], [7.02, 0.49, 23.53], [3.53, 7.9, 23.62], [7.0, 4.62, 23.62], [4.93, 0.04, 25.02], [5.59, 2.53, 25.0], [1.43, 2.53, 24.97], [2.05, 0.04, 25.03], [3.51, 3.61, 25.1], [0.01, 8.61, 25.63], [3.48, 8.84, 25.63], [7.02, 3.7, 25.23], [2.05, 7.52, 25.82], [1.61, 4.96, 25.66], [5.41, 4.98, 25.68], [4.98, 7.58, 25.87], [1.76, 1.33, 26.94], [5.26, 1.33, 27.03], [1.68, 6.03, 27.12], [5.31, 6.16, 27.04], [3.49, 2.77, 27.01], [0.0, 0.15, 27.11], [0.01, 6.92, 27.26], [3.51, 5.95, 27.64], [0.04, 2.94, 27.08], [3.49, 9.83, 27.2], [1.4, 4.77, 28.52], [5.61, 4.97, 28.59], [3.52, 3.93, 28.78], [6.8, 3.61, 28.78], [5.35, 2.44, 28.98], [1.84, 2.15, 29.12], [4.23, 5.1, 52.54], [6.71, 3.34, 52.95], [0.78, 5.05, 50.99], [5.53, 6.67, 50.66], [4.22, 5.1, 48.39], [6.68, 3.36, 48.52], [0.8, 5.04, 46.42], [5.48, 6.7, 46.42], [4.31, 5.04, 44.27], [6.65, 3.38, 44.27], [0.8, 5.04, 42.12], [5.48, 6.7, 42.12], [4.31, 5.04, 39.98], [6.65, 3.38, 39.98], [0.8, 5.04, 37.83], [5.48, 6.7, 37.83], [4.34, 4.95, 35.71], [6.65, 3.41, 35.75], [1.0, 5.18, 33.43], [5.47, 6.7, 33.4], [4.49, 4.77, 31.7], [6.89, 3.34, 31.68], [6.58, 8.41, 52.54], [2.03, 6.66, 52.95], [3.12, 8.37, 50.99], [0.84, 0.04, 50.66], [6.56, 8.41, 48.39], [2.0, 6.68, 48.52], [3.14, 8.35, 46.42], [0.8, 0.07, 46.42], [6.65, 8.35, 44.27], [1.97, 6.7, 44.27], [3.14, 8.35, 42.12], [0.8, 0.07, 42.12], [6.65, 8.35, 39.98], [1.97, 6.7, 39.98], [3.14, 8.35, 37.83], [0.8, 0.07, 37.83], [6.76, 8.34, 35.73], [1.98, 6.74, 35.8], [3.18, 8.44, 33.17], [0.71, 0.0, 33.61], [6.8, 8.37, 31.51], [2.03, 6.72, 31.32], [1.89, 1.78, 52.54], [4.37, 0.03, 52.95], [5.47, 1.74, 50.99], [3.18, 3.35, 50.66], [1.88, 1.79, 48.39], [4.34, 0.05, 48.52], [5.48, 1.73, 46.42], [3.14, 3.38, 46.42], [1.97, 1.73, 44.27], [4.31, 0.07, 44.27], [5.48, 1.73, 42.12], [3.14, 3.38, 42.12], [1.97, 1.73, 39.98], [4.31, 0.07, 39.98], [5.48, 1.73, 37.83], [3.14, 3.38, 37.83], [2.02, 1.66, 35.83], [4.3, 0.07, 35.76], [5.42, 1.61, 33.4], [3.17, 3.42, 33.63], [1.55, 0.99, 30.45], [4.18, 0.24, 31.26]], "relaxed_positions_A": [[1.92, 7.41, 7.54], [5.1, 7.41, 7.53], [7.02, 8.84, 7.87], [3.51, 8.39, 7.83], [4.9, 9.9, 8.01], [2.13, 9.89, 8.01], [5.26, 6.29, 9.51], [1.76, 6.29, 9.51], [5.19, 1.1, 9.45], [1.84, 1.09, 9.45], [7.02, 7.7, 9.57], [3.51, 5.11, 9.47], [3.51, 1.99, 9.34], [0.0, 0.98, 8.97], [3.51, 7.9, 9.55], [7.02, 4.83, 9.35], [5.1, 9.93, 10.9], [5.56, 2.56, 10.78], [1.47, 2.56, 10.78], [1.92, 9.93, 10.9], [3.51, 3.63, 10.94], [0.0, 8.56, 11.48], [3.51, 8.68, 11.38], [7.03, 3.84, 10.91], [2.08, 7.5, 11.61], [1.42, 5.02, 11.54], [5.6, 5.02, 11.54], [4.95, 7.5, 11.62], [1.7, 1.4, 12.98], [5.33, 1.4, 12.98], [1.77, 6.14, 13.03], [5.27, 6.14, 13.03], [3.51, 2.57, 12.93], [7.02, 0.06, 13.05], [0.0, 7.04, 13.05], [3.51, 5.46, 13.06], [7.03, 2.93, 12.97], [3.51, 9.61, 12.97], [1.47, 4.97, 14.48], [2.05, 7.45, 14.48], [4.98, 7.45, 14.48], [5.56, 4.97, 14.48], [0.0, 8.69, 14.77], [3.51, 3.73, 14.77], [0.0, 3.73, 14.77], [3.51, 8.69, 14.77], [5.56, 2.48, 15.06], [4.98, 0.0, 15.06], [2.05, 0.0, 15.06], [1.47, 2.48, 15.06], [5.27, 6.21, 16.53], [1.76, 6.21, 16.53], [5.27, 1.24, 16.53], [1.76, 1.24, 16.53], [0.0, 7.45, 16.53], [3.51, 4.97, 16.53], [3.51, 2.08, 16.53], [0.0, 0.41, 16.53], [3.51, 7.86, 16.53], [0.0, 4.56, 16.53], [4.98, 0.0, 18.0], [5.56, 2.48, 18.0], [1.47, 2.48, 18.0], [2.05, 0.0, 18.0], [3.51, 3.73, 18.29], [0.0, 8.69, 18.29], [3.51, 8.69, 18.29], [0.0, 3.73, 18.29], [2.05, 7.45, 18.58], [1.47, 4.97, 18.58], [5.56, 4.97, 18.58], [4.98, 7.45, 18.58], [1.76, 1.24, 20.04], [5.27, 1.24, 20.04], [1.76, 6.21, 20.04], [5.27, 6.21, 20.04], [3.51, 2.48, 20.04], [0.0, 0.0, 20.04], [0.0, 7.04, 20.04], [3.51, 5.38, 20.04], [0.0, 2.89, 20.04], [3.51, 9.53, 20.04], [1.47, 4.97, 21.51], [2.05, 7.45, 21.51], [4.98, 7.45, 21.51], [5.56, 4.97, 21.51], [0.0, 8.69, 21.8], [3.51, 3.73, 21.8], [0.0, 3.73, 21.8], [3.51, 8.69, 21.8], [5.56, 2.48, 22.09], [4.98, 0.0, 22.09], [2.05, 0.0, 22.09], [1.47, 2.48, 22.09], [5.26, 6.3, 23.46], [1.86, 6.4, 23.62], [5.27, 1.18, 23.54], [1.74, 1.18, 23.52], [7.03, 7.52, 23.63], [3.52, 5.04, 23.48], [3.51, 2.1, 23.52], [7.02, 0.48, 23.49], [3.54, 7.87, 23.59], [6.99, 4.62, 23.61], [4.92, 0.04, 25.0], [5.58, 2.52, 24.98], [1.43, 2.52, 24.95], [2.05, 0.03, 25.01], [3.51, 3.62, 25.07], [0.02, 8.57, 25.62], [3.48, 8.83, 25.63], [7.03, 3.7, 25.23], [2.03, 7.52, 25.75], [1.63, 4.97, 25.6], [5.38, 4.98, 25.63], [4.99, 7.58, 25.83], [1.75, 1.34, 26.93], [5.26, 1.34, 26.97], [1.68, 6.01, 27.1], [5.3, 6.14, 27.01], [3.49, 2.76, 26.94], [-0.01, 0.17, 27.01], [0.01, 6.91, 27.19], [3.5, 5.92, 27.59], [0.03, 2.92, 27.04], [3.5, 9.84, 27.16], [1.4, 4.73, 28.42], [5.59, 4.95, 28.55], [3.5, 3.85, 28.72], [6.75, 3.59, 28.77], [5.3, 2.43, 28.88], [1.89, 2.12, 29.02], [4.32, 5.08, 52.53], [6.8, 3.33, 52.94], [0.87, 5.04, 50.98], [5.61, 6.65, 50.65], [4.3, 5.09, 48.38], [6.76, 3.35, 48.51], [0.88, 5.03, 46.41], [5.56, 6.68, 46.41], [4.39, 5.03, 44.26], [6.73, 3.37, 44.26], [0.88, 5.03, 42.11], [5.56, 6.68, 42.11], [4.39, 5.03, 39.96], [6.73, 3.37, 39.96], [0.88, 5.03, 37.82], [5.56, 6.68, 37.82], [4.3, 5.01, 35.75], [6.74, 3.39, 35.72], [0.98, 5.16, 33.37], [5.53, 6.68, 33.35], [4.23, 4.97, 31.67], [7.08, 3.24, 31.55], [6.66, 8.39, 52.53], [2.11, 6.64, 52.94], [3.21, 8.35, 50.98], [0.92, 0.03, 50.65], [6.65, 8.4, 48.38], [2.08, 6.66, 48.51], [3.22, 8.34, 46.41], [0.88, 0.06, 46.41], [6.73, 8.34, 44.26], [2.05, 6.68, 44.26], [3.22, 8.34, 42.11], [0.88, 0.06, 42.11], [6.73, 8.34, 39.96], [2.05, 6.68, 39.96], [3.22, 8.34, 37.82], [0.88, 0.06, 37.82], [6.7, 8.41, 35.76], [2.05, 6.69, 35.76], [3.17, 8.48, 33.19], [0.8, -0.01, 33.6], [6.69, 8.51, 31.56], [2.07, 6.73, 31.28], [1.97, 1.77, 52.53], [4.45, 0.02, 52.94], [5.55, 1.73, 50.98], [3.27, 3.34, 50.65], [1.96, 1.78, 48.38], [4.42, 0.04, 48.51], [5.56, 1.71, 46.41], [3.22, 3.37, 46.41], [2.05, 1.71, 44.26], [4.39, 0.06, 44.26], [5.56, 1.71, 42.11], [3.22, 3.37, 42.11], [2.05, 1.71, 39.96], [4.39, 0.06, 39.96], [5.56, 1.71, 37.82], [3.22, 3.37, 37.82], [1.96, 1.76, 35.86], [4.37, 0.05, 35.69], [5.46, 1.69, 33.38], [3.24, 3.42, 33.63], [1.51, 1.05, 30.45], [4.21, 0.27, 31.28]], "largest_force_eV_per_A": 0.051}, "notes_on_the_results": {"warnings": ["Lu₂Ti₂O₇'s bare levels, and so the dipole, are those of its partly filled plane, and may be far from a real surface's. So may the line-up, where the crystals hardly bond.", "In r²SCAN's narrower gaps the two crystals' bands overlap, so charge that passes between them may make the offsets too small.", "The joined cell has rearranged, moving an atom of Ge in GeTe by 1.3 Å, and another search could end elsewhere.", "The crystals have begun to react or mix, and the values include that. These atoms have lost at least half of their shortest bonds to their own crystal, and are bonded to the other: 1 O of Lu₂Ti₂O₇ (from Ti to Ge)."]}, "run_times": ["structure search with the learned potential PET-MAD and D3 (198 atoms): 691 s on 16 vCPUs (AMD EPYC).", "r²SCAN+rVV10 potentials and edges of a bulk crystal in our DFT code (22 atoms): 30 s on 16 vCPUs (AMD EPYC).", "HSE06 band edges of a bulk crystal in our DFT code (22 atoms): 35 s on 60 vCPUs (AMD EPYC).", "r²SCAN+rVV10 potentials and edges of a bulk crystal in our DFT code (2 atoms): 3 s on 16 vCPUs (AMD EPYC).", "HSE06 band edges of a bulk crystal in our DFT code (2 atoms): 5 s on 16 vCPUs (AMD EPYC).", "r²SCAN+rVV10 relaxation of a slab in our DFT code, 2 runs (132 to 198 atoms): 377 to 9,490 s each on 16 vCPUs (AMD EPYC, Intel Xeon).", "r²SCAN+rVV10 single point of a slab in our DFT code, 2 runs (132 to 198 atoms): 224 to 4,081 s each on 16 vCPUs (AMD EPYC).", "r²SCAN+rVV10 relaxation of a slab in our DFT code (66 atoms): 67 s on 16 vCPUs (AMD EPYC).", "r²SCAN+rVV10 single point of a slab in our DFT code (66 atoms): 25 s on 16 vCPUs (AMD EPYC)."]}